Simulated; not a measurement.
{"material": "P4₂/mnm TiO₂(100) on I4/mmm Ca₄P₂O(001)", "family": "junctions of semiconductors and insulators", "design": {"substrate": "Ca4P2O", "film": "TiO2", "fit": 1}, "method": "One abrupt interface between two stoichiometric slabs in vacuum, at 0 K, with the film strained to the substrate. Indices are on the axes of each space group's standard setting. Each crystal was relaxed beforehand in r²SCAN+rVV10 in VASP. The learned potential PET-MAD ranked its faces and endings, and with D3 chose the arrangement, and but for magnetic metals and some other magnets set the film's thinning and inner displacements and each slab's far face, which DFT holds as they are. r²SCAN+rVV10 in our DFT code (PAW, 480 eV, dipole correction) relaxed up to 6 Å on each side of the interface, and the same atoms of each slab alone, for up to three pairs of endings. The values are those of the pair with the highest work of separation less the cost of its two cuts, which is the potential's less what the bare slabs gain in DFT. Band edges are those of the unstrained bulk crystals in HSE06, plus any spin–orbit shift from r²SCAN in VASP, lined up by the atoms' potentials in each slab's middle, and followed to the interface along any field there.", "check_against_measurements": {"summary": "The valence offsets were compared with published measurements on 103 pairs, whatever face was measured, and the conduction offsets on 40, many of them derived from measured gaps. They were 0.91 and 0.93 eV off (root mean square). Half of the valence offsets were within 0.38 eV, but 19 missed by over 1 eV, and the worst by 3.9 eV. Sorted afterwards, those with a face that is said to be made neutral by a partly filled plane, or with a warning of a field, did no better than predicting no change, and those with a gap of over 6 eV were about 1.2 eV off. The work and the dipole are unchecked. About a fifth of the library was added after this comparison: most of its magnets, ordered alloys and semimetals, every crystal of over 24 atoms, and those with Pr, Nd or a noble gas.", "properties": {"valence offset": {"bar": "missed, with a mean error in a change of 0.92 eV, against a bar of 0.35 and 1.76 for predicting no change", "least_change_taken_as_resolved": "0.95 eV"}, "conduction offset": {"bar": "missed, with a mean error in a change of 0.70 eV, against a bar of 0.35 and 1.42 for predicting no change", "least_change_taken_as_resolved": "0.95 eV"}}}, "known_limit": "Our DFT code often warns that a k-mesh, which is shifted off Γ, lacks the crystal's symmetry. For 107 bulk crystals with that warning, the HSE06 gaps were within 0.1 eV of VASP's. Its effect on the slabs is untested.", "warnings": ["Nothing tests how far the two crystals would react in time, or whether this interface could be grown. Other faces, endings or oxygen contents can give very different values."], "caution": "Some of these results are doubtful; see the notes after them.", "substrate": {"formula": "Ca4P2O", "space_group": "I4/mmm", "lattice_lengths_A": [4.483, 4.483, 15.008], "face": "(001)", "cells_in_the_ending": 1, "outer_planes_before_relaxing": "Ca, P at 0.6 Å, Ca₂O at 2.6 Å", "on_the_relaxed_bare_face": "each element's outermost atom lies at a depth of 0.0 Å for Ca, 0.4 Å for P and 2.5 Å for O", "hse06_gap_eV": 2.04, "r2scan_rvv10_gap_without_spin_orbit_coupling_eV": 1.58, "spin_orbit_coupling_included": false, "bare_ionisation_energy_eV": 3.95, "bare_electron_affinity_eV": 1.91}, "film": {"formula": "TiO2", "space_group": "P4_2/mnm", "lattice_lengths_A": [4.587, 4.587, 2.957], "face": "(100)", "cells_in_the_ending": 1, "outer_planes_before_relaxing": "O, Ti at 0.9 Å, O at 1.8 Å, O at 2.3 Å", "on_the_relaxed_bare_face": "each element's outermost atom lies at a depth of 0.0 Å for O and 0.9 Å for Ti", "note": "The lattice lengths are the unstrained crystal's, and the bare levels the strained film's.", "hse06_gap_eV": 3.37, "r2scan_rvv10_gap_without_spin_orbit_coupling_eV": 2.21, "spin_orbit_coupling_included": false, "bare_ionisation_energy_eV": 8.3, "bare_electron_affinity_eV": 4.93}, "fit": "3 cells of TiO₂(100) on 2 of Ca₄P₂O(001), with [010] along [010], in 40.2 Å² and 114 atoms; the film is strained by +1.1% and −2.3% in the plane and +0.9% along its normal", "values": {"valence_offset_eV": -2.73, "conduction_offset_eV": -1.39, "work_of_separation_J_per_m2": 0.98, "shortest_distance_across_A": 2.23, "interface_dipole_eV": 1.63, "alignment": "staggered (type II), with the lower conduction edge in TiO₂ and the higher valence edge in Ca₄P₂O"}, "standard_errors": {"valence_offset_eV": 0.2, "conduction_offset_eV": 0.2, "interface_dipole_eV": 0.2}, "definitions": {"valence_offset_eV": "The film's valence edge less the substrate's.", "conduction_offset_eV": "The film's conduction edge less the substrate's.", "work_of_separation_J_per_m2": "The energy to part the interface into two relaxed slabs, with the film still strained.", "shortest_distance_across_A": "The shortest distance between an atom of the substrate and one of the film.", "interface_dipole_eV": "How far joining raises the film's levels against the substrate's, from where a common vacuum level puts them.", "standard_errors": "Rough allowances for tied endings, a field in a slab, charge in r²SCAN's bands or a semimetal's gap on the k-mesh. They aren't statistical, and leave out the method's own error."}, "search": ["the learned potential PET-MAD, with D3's dispersion, relaxed 32 placings, and has a work of separation of 1.31 J/m² for this one", "Ca₄P₂O ends, before relaxing and in one cell of its face, in Ca, P at 0.6 Å, Ca₂O at 2.6 Å", "TiO₂ ends, before relaxing and in one cell of its face, in O, Ti at 0.9 Å, O at 1.8 Å, O at 2.3 Å"], "other_endings": [], "bonding": "shortest distance across 2.23 Å (O–Ca, the film's atom first); contacts within 1.17 times their covalent radii and 0.7 Å of both atoms' shortest: O–Ca 7.5 per nm² at 2.23–2.40 Å", "structure": {"cell_A": [[4.483, 0.0, 0.0], [0.0, 8.966, 0.0], [0.0, 0.0, 53.76]], "symbols": "Ca P Ca Ca O P Ca Ca P Ca Ca O P Ca Ca P Ca Ca O P Ca Ca P Ca Ca O P Ca Ca P Ca Ca O P Ca Ca P Ca Ca O P Ca O Ti O O Ti O O Ti O O Ti O O Ti O O Ti O O Ti O O Ti O O Ti O O Ti O O Ti O O Ti O O Ti O O Ti O O Ti O O Ti O O Ti O O Ti O O Ti O O Ti O O Ti O O Ti O O Ti O O Ti O", "substrate_atoms": 42, "positions_from_the_learned_potential_A": [[0.0, 0.01, 6.76], [2.24, 2.24, 7.21], [2.24, 8.96, 9.27], [4.48, 2.24, 9.27], [4.48, 8.96, 9.23], [2.24, 2.24, 11.33], [4.48, 4.48, 11.89], [2.24, 2.24, 14.19], [0.0, 0.0, 14.75], [0.0, 2.24, 16.79], [2.24, 0.0, 16.79], [2.24, 2.24, 16.79], [0.0, 0.0, 18.83], [2.24, 2.24, 19.39], [0.0, 0.0, 21.69], [2.24, 2.24, 22.25], [2.24, 8.96, 24.38], [0.01, 2.22, 24.33], [0.0, 8.96, 24.13], [2.28, 2.26, 26.37], [4.39, 4.48, 26.82], [0.0, 4.49, 6.76], [2.24, 6.72, 7.21], [2.24, 4.48, 9.27], [4.48, 6.72, 9.27], [4.48, 4.48, 9.23], [2.24, 6.72, 11.33], [4.48, 8.97, 11.89], [2.24, 6.72, 14.19], [0.0, 4.48, 14.75], [0.0, 6.72, 16.79], [2.24, 4.48, 16.79], [2.24, 6.72, 16.79], [0.0, 4.48, 18.83], [2.24, 6.72, 19.39], [0.0, 4.48, 21.69], [2.24, 6.72, 22.25], [2.24, 4.48, 24.28], [0.01, 6.74, 24.33], [4.48, 4.48, 24.23], [2.28, 6.71, 26.38], [4.44, 8.96, 27.16], [2.83, 2.99, 47.0], [3.34, 4.48, 46.05], [0.06, 2.99, 45.27], [2.19, 4.48, 44.64], [1.16, 2.99, 43.78], [0.34, 4.48, 42.9], [2.59, 2.99, 42.35], [3.43, 4.48, 41.46], [4.31, 2.99, 40.55], [2.07, 4.48, 40.04], [1.19, 2.98, 39.14], [0.31, 4.48, 38.24], [2.55, 2.98, 37.73], [3.43, 4.48, 36.83], [4.31, 2.99, 35.92], [2.07, 4.48, 35.41], [1.19, 2.98, 34.51], [0.35, 4.48, 33.57], [2.58, 3.0, 33.01], [3.44, 4.48, 32.11], [0.0, 2.97, 31.28], [2.33, 4.48, 30.6], [1.14, 2.92, 29.86], [0.53, 4.48, 28.95], [2.83, 5.97, 47.0], [3.34, 7.46, 46.05], [0.06, 5.98, 45.27], [2.19, 7.47, 44.64], [1.16, 5.98, 43.78], [0.34, 7.47, 42.9], [2.59, 5.98, 42.35], [3.43, 7.47, 41.46], [4.31, 5.98, 40.55], [2.07, 7.47, 40.04], [1.19, 5.97, 39.14], [0.31, 7.46, 38.24], [2.55, 5.97, 37.73], [3.43, 7.47, 36.83], [4.31, 5.98, 35.92], [2.07, 7.47, 35.41], [1.19, 5.97, 34.51], [0.33, 7.46, 33.59], [2.58, 5.96, 33.01], [3.42, 7.45, 32.24], [0.0, 5.99, 31.28], [2.34, 7.44, 30.64], [1.14, 6.03, 29.86], [0.51, 7.58, 29.01], [2.83, 8.96, 47.0], [3.34, 1.49, 46.05], [0.06, 0.0, 45.27], [2.19, 1.49, 44.64], [1.16, 0.0, 43.78], [0.34, 1.49, 42.9], [2.59, 8.97, 42.35], [3.43, 1.49, 41.46], [4.31, 0.0, 40.55], [2.07, 1.49, 40.04], [1.19, 8.96, 39.14], [0.31, 1.49, 38.24], [2.55, 8.96, 37.73], [3.43, 1.49, 36.83], [4.31, 0.0, 35.92], [2.07, 1.49, 35.41], [1.19, 8.96, 34.51], [0.33, 1.49, 33.59], [2.54, 8.96, 33.0], [3.43, 1.52, 32.24], [4.46, 8.96, 31.41], [2.34, 1.52, 30.64], [1.21, 8.96, 30.12], [0.51, 1.38, 29.01]], "relaxed_positions_A": [[0.0, 0.01, 6.76], [2.24, 2.24, 7.21], [2.24, 8.96, 9.27], [4.48, 2.24, 9.27], [4.48, 8.96, 9.23], [2.24, 2.24, 11.33], [4.48, 4.48, 11.89], [2.24, 2.24, 14.19], [0.0, 0.0, 14.75], [0.0, 2.24, 16.79], [2.24, 0.0, 16.79], [2.24, 2.24, 16.79], [0.0, 0.0, 18.83], [2.24, 2.24, 19.39], [0.0, 0.0, 21.69], [2.24, 2.24, 22.25], [2.25, 8.97, 24.34], [0.02, 2.23, 24.29], [0.01, 8.97, 24.17], [2.28, 2.27, 26.3], [4.4, 4.48, 26.77], [0.0, 4.49, 6.76], [2.24, 6.72, 7.21], [2.24, 4.48, 9.27], [4.48, 6.72, 9.27], [4.48, 4.48, 9.23], [2.24, 6.72, 11.33], [4.48, 8.97, 11.89], [2.24, 6.72, 14.19], [0.0, 4.48, 14.75], [0.0, 6.72, 16.79], [2.24, 4.48, 16.79], [2.24, 6.72, 16.79], [0.0, 4.48, 18.83], [2.24, 6.72, 19.39], [0.0, 4.48, 21.69], [2.24, 6.72, 22.25], [2.24, 4.48, 24.25], [0.02, 6.74, 24.29], [4.49, 4.48, 24.22], [2.28, 6.69, 26.3], [4.48, 8.96, 27.08], [2.83, 2.98, 46.97], [3.35, 4.47, 46.02], [0.06, 2.99, 45.23], [2.2, 4.48, 44.61], [1.16, 2.99, 43.75], [0.35, 4.48, 42.87], [2.6, 2.99, 42.32], [3.44, 4.48, 41.42], [4.32, 2.99, 40.52], [2.08, 4.48, 40.01], [1.2, 2.98, 39.11], [0.32, 4.47, 38.2], [2.56, 2.98, 37.69], [3.44, 4.48, 36.79], [4.32, 2.99, 35.89], [2.08, 4.48, 35.38], [1.2, 2.98, 34.47], [0.33, 4.48, 33.57], [2.57, 3.0, 33.0], [3.44, 4.48, 32.07], [-0.02, 2.97, 31.25], [2.29, 4.48, 30.58], [1.13, 2.93, 29.82], [0.49, 4.48, 28.92], [2.83, 5.97, 46.97], [3.35, 7.46, 46.02], [0.06, 5.98, 45.23], [2.2, 7.47, 44.61], [1.16, 5.98, 43.75], [0.35, 7.47, 42.87], [2.6, 5.98, 42.32], [3.44, 7.47, 41.42], [4.32, 5.98, 40.52], [2.08, 7.47, 40.01], [1.2, 5.97, 39.11], [0.32, 7.46, 38.2], [2.56, 5.97, 37.69], [3.44, 7.47, 36.79], [4.32, 5.98, 35.89], [2.08, 7.47, 35.38], [1.2, 5.97, 34.47], [0.31, 7.46, 33.59], [2.57, 5.96, 33.0], [3.42, 7.44, 32.2], [-0.02, 5.99, 31.25], [2.31, 7.44, 30.63], [1.13, 6.03, 29.82], [0.5, 7.58, 28.97], [2.83, 8.96, 46.97], [3.35, 1.49, 46.02], [0.06, -0.0, 45.23], [2.2, 1.49, 44.61], [1.16, -0.0, 43.75], [0.35, 1.49, 42.87], [2.6, 8.96, 42.32], [3.44, 1.49, 41.42], [4.32, 0.0, 40.52], [2.08, 1.49, 40.01], [1.2, 8.96, 39.11], [0.32, 1.49, 38.2], [2.56, 8.96, 37.69], [3.44, 1.49, 36.79], [4.32, 0.0, 35.89], [2.08, 1.49, 35.38], [1.2, 8.96, 34.47], [0.31, 1.5, 33.59], [2.53, 8.96, 32.99], [3.43, 1.52, 32.2], [4.45, 8.96, 31.37], [2.31, 1.52, 30.63], [1.19, 8.96, 30.07], [0.5, 1.38, 28.97]], "largest_force_eV_per_A": 0.05}, "notes_on_the_results": {"warnings": ["The slab of TiO₂ carries a field, by which its levels are put 0.16 eV lower at the interface than in its middle. The values are less sure for that.", "In r²SCAN's narrower gaps the two crystals' bands overlap, so charge that passes between them may make the offsets too small."]}, "run_times": ["structure search with the learned potential PET-MAD and D3 (114 atoms): 204 s on 16 vCPUs (AMD EPYC).", "r²SCAN+rVV10 potentials and edges of a bulk crystal in our DFT code, 2 runs (6 to 7 atoms): 4 to 5 s each on 16 vCPUs (AMD EPYC).", "HSE06 band edges of a bulk crystal in our DFT code, 2 runs (6 to 7 atoms): 6 s each on 16 vCPUs (AMD EPYC).", "r²SCAN+rVV10 relaxation of a slab in our DFT code, 3 runs (42 to 114 atoms): 41 to 196 s each on 16 vCPUs (AMD EPYC, Intel Xeon).", "r²SCAN+rVV10 single point of a slab in our DFT code, 3 runs (42 to 114 atoms): 52 to 248 s each on 16 vCPUs (AMD EPYC)."]}